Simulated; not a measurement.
{"series": "The 180° wall on (010), with the tetragonal pattern kept and the polar layers in register, moving so that each oxygen stays within its own tetrahedron of cations, with Ta in place of a cation, with a charge of +1, at (0, 0, 0) of the non-polar parent's cell, in a supercell of 216 sites", "what_changes": "the crystal", "about": "These values are gathered from the members' own records, and the series may have further members that aren't given here. A pair of members is compared in the methods that have both. The methods disagree on it if two put it in opposite orders, each by more than any stated margin, and it's otherwise too close to tell if one is within that margin. Signs are counted likewise. A percentage is null where the mean size is within the margin. Agreement between methods doesn't show that they're right.", "quantities": [{"quantity": "the defect's binding energy to the wall, in eV", "methods_and_checks": ["Plane-wave PAW DFT at 0 K in the DFT code. The structures are r²SCAN+rVV10's, and the other methods are single points on those, scaled to their own lattices. No measured binding energy was found. In cells of 1.5 to 2.25 times the area, those of 54 cases in wurtzites changed on average by 7% of their mean size (one more took another form), three in PbTiO₃ by 27% and nine in HfO₂ by 23%."], "members": [{"member": "HfO₂", "r²SCAN+rVV10": 0.209, "r²SCAN": 0.211, "PBEsol": 0.19, "LDA": 0.182, "HSE06": 0.212}, {"member": "Hf₀.₅Zr₀.₅O₂ (ordered, in planes that alternate along c)", "r²SCAN+rVV10": 0.205, "r²SCAN": 0.198, "PBEsol": 0.185, "LDA": 0.194, "HSE06": 0.192}], "agreement": {"margin": 0.02, "all methods": {"on_each_member's_sign": {"agree": 2, "disagree": 0}, "on_each_pair's_order": {"agree": 0, "disagree": 0, "too_close_to_tell": 1}}, "r²SCAN against r²SCAN+rVV10": {"on_each_member's_sign": {"agree": 2, "disagree": 0}, "on_each_pair's_order": {"agree": 0, "disagree": 0, "too_close_to_tell": 1}, "mean_difference": -0.0025, "mean_absolute_difference_as_percent_of_the_mean_size": 2.2, "mean_absolute_difference_in_changes_between_members_as_percent_of_their_mean_size": null}, "PBEsol against r²SCAN+rVV10": {"on_each_member's_sign": {"agree": 2, "disagree": 0}, "on_each_pair's_order": {"agree": 0, "disagree": 0, "too_close_to_tell": 1}, "mean_difference": -0.0195, "mean_absolute_difference_as_percent_of_the_mean_size": 9.4, "mean_absolute_difference_in_changes_between_members_as_percent_of_their_mean_size": null}, "LDA against r²SCAN+rVV10": {"on_each_member's_sign": {"agree": 2, "disagree": 0}, "on_each_pair's_order": {"agree": 0, "disagree": 0, "too_close_to_tell": 1}, "mean_difference": -0.019, "mean_absolute_difference_as_percent_of_the_mean_size": 9.2, "mean_absolute_difference_in_changes_between_members_as_percent_of_their_mean_size": null}, "HSE06 against r²SCAN+rVV10": {"on_each_member's_sign": {"agree": 2, "disagree": 0}, "on_each_pair's_order": {"agree": 0, "disagree": 0, "too_close_to_tell": 1}, "mean_difference": -0.005, "mean_absolute_difference_as_percent_of_the_mean_size": 3.9, "mean_absolute_difference_in_changes_between_members_as_percent_of_their_mean_size": null}}}, {"quantity": "the barrier of the step through the defect, as the mean of its two directions, less the clean wall's, in eV", "methods_and_checks": ["Plane-wave PAW DFT at 0 K in the DFT code. The structures are r²SCAN+rVV10's, and the other methods are single points on those, scaled to their own lattices. These barriers are for a periodic cell, and none has been checked against a measurement. In AlN eight defects' effects on one changed by 100% of their mean size, on average, in a cell of twice the area."], "members": [{"member": "HfO₂", "note": "The LDA's value may leave out a well halfway through the step.", "r²SCAN+rVV10": 0.17, "r²SCAN": 0.155, "PBEsol": 0.168, "LDA": 0.199, "HSE06": 0.174}, {"member": "Hf₀.₅Zr₀.₅O₂ (ordered, in planes that alternate along c)", "note": "The LDA's value may leave out a well halfway through the step.", "r²SCAN+rVV10": 0.171, "r²SCAN": 0.157, "PBEsol": 0.174, "LDA": 0.2, "HSE06": 0.182}], "agreement": {"margin": 0.02, "all methods": {"on_each_member's_sign": {"agree": 2, "disagree": 0}, "on_each_pair's_order": {"agree": 0, "disagree": 0, "too_close_to_tell": 1}}, "r²SCAN against r²SCAN+rVV10": {"on_each_member's_sign": {"agree": 2, "disagree": 0}, "on_each_pair's_order": {"agree": 0, "disagree": 0, "too_close_to_tell": 1}, "mean_difference": -0.0145, "mean_absolute_difference_as_percent_of_the_mean_size": 8.5, "mean_absolute_difference_in_changes_between_members_as_percent_of_their_mean_size": null}, "PBEsol against r²SCAN+rVV10": {"on_each_member's_sign": {"agree": 2, "disagree": 0}, "on_each_pair's_order": {"agree": 0, "disagree": 0, "too_close_to_tell": 1}, "mean_difference": 0.0005, "mean_absolute_difference_as_percent_of_the_mean_size": 1.5, "mean_absolute_difference_in_changes_between_members_as_percent_of_their_mean_size": null}, "LDA against r²SCAN+rVV10": {"on_each_member's_sign": {"agree": 2, "disagree": 0}, "on_each_pair's_order": {"agree": 0, "disagree": 0, "too_close_to_tell": 1}, "mean_difference": 0.029, "mean_absolute_difference_as_percent_of_the_mean_size": 17.0, "mean_absolute_difference_in_changes_between_members_as_percent_of_their_mean_size": null}, "HSE06 against r²SCAN+rVV10": {"on_each_member's_sign": {"agree": 2, "disagree": 0}, "on_each_pair's_order": {"agree": 0, "disagree": 0, "too_close_to_tell": 1}, "mean_difference": 0.0075, "mean_absolute_difference_as_percent_of_the_mean_size": 4.4, "mean_absolute_difference_in_changes_between_members_as_percent_of_their_mean_size": null}}}, {"quantity": "the highest climb to pass the defect, in the harder direction, less the clean wall's barrier, in eV", "methods_and_checks": ["Plane-wave PAW DFT at 0 K in the DFT code. The structures are r²SCAN+rVV10's, and the other methods are single points on those, scaled to their own lattices. These barriers are for a periodic cell, and none has been checked against a measurement. In AlN eight defects' effects on one changed by 100% of their mean size, on average, in a cell of twice the area."], "members": [{"member": "HfO₂", "note": "The LDA's value may leave out a well halfway through the step.", "r²SCAN+rVV10": 0.21, "r²SCAN": 0.211, "PBEsol": 0.191, "LDA": 0.209, "HSE06": 0.212}, {"member": "Hf₀.₅Zr₀.₅O₂ (ordered, in planes that alternate along c)", "note": "The LDA's value may leave out a well halfway through the step.", "r²SCAN+rVV10": 0.205, "r²SCAN": 0.199, "PBEsol": 0.198, "LDA": 0.225, "HSE06": 0.21}], "agreement": {"margin": 0.02, "all methods": {"on_each_member's_sign": {"agree": 2, "disagree": 0}, "on_each_pair's_order": {"agree": 0, "disagree": 0, "too_close_to_tell": 1}}, "r²SCAN against r²SCAN+rVV10": {"on_each_member's_sign": {"agree": 2, "disagree": 0}, "on_each_pair's_order": {"agree": 0, "disagree": 0, "too_close_to_tell": 1}, "mean_difference": -0.0025, "mean_absolute_difference_as_percent_of_the_mean_size": 1.7, "mean_absolute_difference_in_changes_between_members_as_percent_of_their_mean_size": null}, "PBEsol against r²SCAN+rVV10": {"on_each_member's_sign": {"agree": 2, "disagree": 0}, "on_each_pair's_order": {"agree": 0, "disagree": 0, "too_close_to_tell": 1}, "mean_difference": -0.013, "mean_absolute_difference_as_percent_of_the_mean_size": 6.3, "mean_absolute_difference_in_changes_between_members_as_percent_of_their_mean_size": null}, "LDA against r²SCAN+rVV10": {"on_each_member's_sign": {"agree": 2, "disagree": 0}, "on_each_pair's_order": {"agree": 0, "disagree": 0, "too_close_to_tell": 1}, "mean_difference": 0.0095, "mean_absolute_difference_as_percent_of_the_mean_size": 5.1, "mean_absolute_difference_in_changes_between_members_as_percent_of_their_mean_size": null}, "HSE06 against r²SCAN+rVV10": {"on_each_member's_sign": {"agree": 2, "disagree": 0}, "on_each_pair's_order": {"agree": 0, "disagree": 0, "too_close_to_tell": 1}, "mean_difference": 0.0035, "mean_absolute_difference_as_percent_of_the_mean_size": 1.7, "mean_absolute_difference_in_changes_between_members_as_percent_of_their_mean_size": null}}}]}